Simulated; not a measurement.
{"material": "P6₃/mmc CuAlO₂(10-10) on I-42d AgInS₂(110)", "family": "junctions of semiconductors and insulators", "design": {"substrate": "AgInS2", "film": "CuAlO2 P6_3/mmc", "fit": 1}, "method": "One abrupt interface between two stoichiometric slabs in vacuum, at 0 K, with the film strained to the substrate. Indices are on the axes of each space group's standard setting. Each crystal was relaxed beforehand in r²SCAN+rVV10 in VASP. The learned potential PET-MAD ranked its faces and endings, and with D3 chose the arrangement, and but for magnetic metals and some other magnets set the film's thinning and inner displacements and each slab's far face, which DFT holds as they are. r²SCAN+rVV10 in our DFT code (PAW, 480 eV, dipole correction) relaxed up to 6 Å on each side of the interface, and the same atoms of each slab alone, for up to three pairs of endings. The values are those of the pair with the highest work of separation less the cost of its two cuts, which is the potential's less what the bare slabs gain in DFT. Band edges are those of the unstrained bulk crystals in HSE06, plus any spin–orbit shift from r²SCAN in VASP, lined up by the atoms' potentials in each slab's middle, and followed to the interface along any field there.", "check_against_measurements": {"summary": "The valence offsets were compared with published measurements on 103 pairs, whatever face was measured, and the conduction offsets on 40, many of them derived from measured gaps. They were 0.91 and 0.93 eV off (root mean square). Half of the valence offsets were within 0.38 eV, but 19 missed by over 1 eV, and the worst by 3.9 eV. Sorted afterwards, those with a face that is said to be made neutral by a partly filled plane, or with a warning of a field, did no better than predicting no change, and those with a gap of over 6 eV were about 1.2 eV off. The work and the dipole are unchecked. About a fifth of the library was added after this comparison: most of its magnets, ordered alloys and semimetals, every crystal of over 24 atoms, and those with Pr, Nd or a noble gas.", "properties": {"valence offset": {"bar": "missed, with a mean error in a change of 0.92 eV, against a bar of 0.35 and 1.76 for predicting no change", "least_change_taken_as_resolved": "0.95 eV"}, "conduction offset": {"bar": "missed, with a mean error in a change of 0.70 eV, against a bar of 0.35 and 1.42 for predicting no change", "least_change_taken_as_resolved": "0.95 eV"}}}, "known_limit": "Our DFT code often warns that a k-mesh, which is shifted off Γ, lacks the crystal's symmetry. For 107 bulk crystals with that warning, the HSE06 gaps were within 0.1 eV of VASP's. Its effect on the slabs is untested.", "warnings": ["Nothing tests how far the two crystals would react in time, or whether this interface could be grown. Other faces, endings or oxygen contents can give very different values."], "substrate": {"formula": "AgInS2", "space_group": "I-42d", "lattice_lengths_A": [5.877, 5.877, 11.228], "face": "(110)", "cells_in_the_ending": 1, "outer_planes_before_relaxing": "AgInS₂, AgInS₂ at 2.1 Å", "on_the_relaxed_bare_face": "each element's outermost atom lies at a depth of 0.0 Å for S, 1.0 Å for In and 1.0 Å for Ag", "hse06_gap_eV": 1.45, "r2scan_rvv10_gap_without_spin_orbit_coupling_eV": 0.78, "spin_orbit_coupling_included": true, "bare_ionisation_energy_eV": 6.35, "bare_electron_affinity_eV": 4.9}, "film": {"formula": "CuAlO2", "space_group": "P6_3/mmc", "lattice_lengths_A": [2.834, 2.834, 11.297], "face": "(10-10)", "cells_in_the_ending": 1, "outer_planes_before_relaxing": "CuO₂, Al₂ at 0.8 Å, CuO₂ at 1.6 Å, CuO₂ at 2.5 Å", "on_the_relaxed_bare_face": "each element's outermost atom lies at a depth of 0.0 Å for Cu, 0.0 Å for O and 0.9 Å for Al", "note": "The lattice lengths are the unstrained crystal's, and the bare levels the strained film's.", "hse06_gap_eV": 3.5, "r2scan_rvv10_gap_without_spin_orbit_coupling_eV": 2.26, "spin_orbit_coupling_included": true, "bare_ionisation_energy_eV": 6.28, "bare_electron_affinity_eV": 2.78}, "fit": "3 cells of CuAlO₂(10-10) on 2 of AgInS₂(110), with [1-210] along [1-10], in 93.3 Å² and 280 atoms; the film is strained by −0.6% and −2.2% in the plane and +0.7% along its normal", "values": {"valence_offset_eV": -0.38, "conduction_offset_eV": 1.67, "work_of_separation_J_per_m2": 0.54, "shortest_distance_across_A": 2.27, "interface_dipole_eV": -0.44, "alignment": "straddling (type I), with the lower conduction edge in AgInS₂ and the higher valence edge in AgInS₂"}, "standard_errors": {}, "definitions": {"valence_offset_eV": "The film's valence edge less the substrate's.", "conduction_offset_eV": "The film's conduction edge less the substrate's.", "work_of_separation_J_per_m2": "The energy to part the interface into two relaxed slabs, with the film still strained.", "shortest_distance_across_A": "The shortest distance between an atom of the substrate and one of the film.", "interface_dipole_eV": "How far joining raises the film's levels against the substrate's, from where a common vacuum level puts them."}, "search": ["the learned potential PET-MAD, with D3's dispersion, relaxed 32 placings, and has a work of separation of 0.54 J/m² for this one", "AgInS₂ ends, before relaxing and in one cell of its face, in AgInS₂, AgInS₂ at 2.1 Å", "CuAlO₂ ends, before relaxing and in one cell of its face, in CuO₂, Al₂ at 0.8 Å, CuO₂ at 1.6 Å, CuO₂ at 2.5 Å"], "other_endings": [], "bonding": "shortest distance across 2.27 Å (O–In, the film's atom first); contacts within 1.17 times their covalent radii and 0.7 Å of both atoms' shortest: O–In 2.1 per nm² at 2.27–2.29 Å, Cu–S 3.2 per nm² at 2.36–2.68 Å, Cu–In 1.1 per nm² at 2.92 Å, Cu–Ag 1.1 per nm² at 2.99 Å", "structure": {"cell_A": [[4.945, 6.68, 0.0], [-9.025, 6.68, 0.0], [0.0, 0.0, 56.0]], "symbols": "S Ag In S S Ag In S S Ag In S S Ag In S S Ag In S S Ag In S S Ag In S S Ag In S S Ag In S S Ag In S S Ag In S S Ag In S S Ag In S S Ag In S S Ag In S S Ag In S S Ag In S S Ag In S S Ag In S S Ag In S S Ag In S S Ag In S Cu O O Al Al Cu O O Cu O O Al Al Cu O O Cu O O Al Al Cu O O Cu O O Al Al Cu O O Cu O O Al Al Cu O O Cu O O Al Al Cu O O Cu O O Al Al Cu O O Cu O O Al Al Cu O O Cu O O Al Al Cu O O Cu O O Al Al Cu O O Cu O O Al Al Cu O O Cu O O Al Al Cu O O Cu O O Al Al Cu O O Cu O O Al Al Cu O O Cu O O Al Al Cu O O Cu O O Al Al Cu O O Cu O O Al Al Cu O O Cu O O Al Al Cu O O Cu O O Al Al Cu O O Cu O O Al Al Cu O O Cu O O Al Al Cu O O Cu O O Al Al Cu O O Cu O O Al Al Cu O O Cu O O Al Al Cu O O", "substrate_atoms": 88, "positions_from_the_learned_potential_A": [[-6.69, 7.44, 6.95], [-6.33, 9.62, 8.0], [-1.61, 6.46, 7.96], [-4.12, 10.8, 7.46], [-3.26, 7.44, 9.47], [-5.82, 6.83, 9.22], [-3.05, 9.9, 9.48], [1.25, 4.23, 9.59], [-4.2, 10.78, 11.51], [-2.02, 6.64, 11.58], [2.47, 3.36, 11.56], [-6.62, 7.55, 11.57], [1.37, 4.21, 13.59], [-3.06, 10.02, 13.63], [-5.53, 6.68, 13.63], [-3.19, 7.48, 13.68], [-6.69, 7.48, 15.67], [2.47, 3.34, 15.71], [-2.04, 6.68, 15.71], [-4.16, 10.89, 15.75], [-3.14, 7.55, 17.75], [-5.53, 6.68, 17.79], [-3.06, 10.02, 17.79], [1.32, 4.14, 17.83], [-4.21, 10.82, 19.82], [-2.04, 6.68, 19.87], [2.47, 3.34, 19.87], [-6.64, 7.55, 19.91], [1.37, 4.21, 21.9], [-3.06, 10.02, 21.94], [-5.53, 6.68, 21.94], [-3.19, 7.48, 21.99], [-6.58, 7.37, 24.07], [-6.25, 9.83, 23.7], [-2.14, 6.75, 24.09], [-4.01, 10.84, 24.16], [-3.37, 7.6, 26.13], [-5.92, 7.01, 26.64], [-3.18, 10.06, 26.38], [1.47, 4.04, 25.84], [-4.43, 10.8, 28.42], [-8.79, 6.54, 27.99], [2.23, 3.35, 28.04], [-6.81, 7.75, 28.94], [0.29, 7.44, 6.95], [0.65, 9.62, 8.0], [-8.59, 6.46, 7.96], [-2.08, 4.12, 7.46], [3.72, 7.44, 9.47], [1.16, 6.83, 9.22], [-1.01, 3.22, 9.48], [-0.79, 10.91, 9.59], [-2.16, 4.1, 11.51], [-4.05, 13.32, 11.58], [-4.51, 3.36, 11.56], [0.36, 7.55, 11.57], [-5.62, 4.21, 13.59], [-1.02, 3.34, 13.63], [1.45, 6.68, 13.63], [3.79, 7.48, 13.68], [0.3, 7.48, 15.67], [-4.51, 3.34, 15.71], [4.94, 6.68, 15.71], [-2.12, 4.21, 15.75], [-1.1, 0.87, 17.75], [1.45, 6.68, 17.79], [-1.02, 3.34, 17.79], [-0.72, 10.82, 17.83], [-2.17, 4.14, 19.82], [-0.0, 0.0, 19.87], [0.43, 10.02, 19.87], [0.35, 7.55, 19.91], [-5.62, 4.21, 21.9], [-1.02, 3.34, 21.94], [1.45, 6.68, 21.94], [3.79, 7.48, 21.99], [0.17, 7.64, 23.86], [-4.76, 3.54, 24.29], [-3.98, 13.28, 23.93], [-2.27, 4.26, 23.95], [-0.95, 0.82, 25.95], [1.69, 6.5, 25.47], [-0.87, 3.26, 25.71], [-5.84, 4.41, 26.43], [-1.83, 4.2, 27.74], [-1.44, 6.72, 27.44], [-4.13, 3.27, 27.75], [0.83, 7.56, 27.62], [-2.77, 11.79, 49.05], [-4.26, 12.89, 49.01], [-1.28, 10.68, 49.01], [0.03, 1.09, 48.17], [-4.79, 4.66, 48.17], [-1.56, 3.99, 47.36], [-0.06, 2.89, 47.46], [-3.05, 5.1, 47.46], [-6.89, 6.22, 46.49], [-8.38, 7.31, 46.48], [-5.41, 5.12, 46.48], [3.98, 6.79, 45.71], [-0.5, 10.1, 45.71], [-2.38, 2.88, 44.9], [-0.9, 1.79, 44.89], [-3.86, 3.97, 44.89], [-2.77, 11.79, 44.06], [-4.26, 12.89, 44.06], [-1.28, 10.68, 44.06], [-0.12, 1.21, 43.23], [-4.64, 4.55, 43.23], [-1.56, 3.99, 42.41], [-0.07, 2.9, 42.41], [-3.04, 5.09, 42.41], [-6.89, 6.22, 41.58], [-8.38, 7.31, 41.59], [-5.41, 5.13, 41.59], [4.0, 6.78, 40.76], [-0.52, 10.11, 40.76], [-2.38, 2.88, 39.94], [-0.89, 1.79, 39.94], [-3.86, 3.97, 39.94], [-2.77, 11.79, 39.11], [-4.26, 12.88, 39.11], [-1.29, 10.69, 39.11], [-0.12, 1.21, 38.29], [-4.64, 4.55, 38.29], [-1.56, 3.99, 37.47], [-0.07, 2.9, 37.46], [-3.04, 5.09, 37.47], [-6.89, 6.22, 36.64], [-8.38, 7.31, 36.64], [-5.41, 5.13, 36.64], [4.0, 6.78, 35.82], [-0.52, 10.11, 35.82], [-2.37, 2.88, 34.99], [-0.89, 1.78, 34.98], [-3.87, 3.98, 34.99], [-2.77, 11.79, 34.15], [-4.25, 12.89, 34.17], [-1.29, 10.69, 34.16], [-0.1, 1.21, 33.33], [-4.64, 4.55, 33.35], [-1.53, 3.97, 32.49], [-0.03, 2.89, 32.47], [-3.02, 5.06, 32.53], [-6.88, 6.19, 31.68], [-8.38, 7.28, 31.66], [-5.38, 5.1, 31.6], [3.87, 6.88, 30.91], [-0.44, 10.01, 30.93], [-2.32, 2.88, 30.02], [-0.84, 1.75, 30.04], [-3.97, 3.97, 29.94], [-6.07, 7.33, 49.05], [-7.56, 8.43, 49.01], [-4.58, 6.23, 49.01], [1.68, 3.32, 48.17], [-3.15, 6.89, 48.17], [0.09, 6.22, 47.36], [1.59, 5.11, 47.46], [-1.4, 7.32, 47.46], [-5.24, 8.45, 46.49], [-6.73, 9.54, 46.48], [-3.76, 7.35, 46.48], [0.68, 2.33, 45.71], [-3.8, 5.65, 45.71], [-0.73, 5.11, 44.9], [0.74, 4.01, 44.89], [-2.21, 6.2, 44.89], [-6.07, 7.33, 44.06], [-7.56, 8.43, 44.06], [-4.58, 6.23, 44.06], [1.52, 3.44, 43.23], [-2.99, 6.77, 43.23], [0.09, 6.22, 42.41], [1.58, 5.13, 42.41], [-1.39, 7.31, 42.41], [-5.24, 8.45, 41.58], [-6.73, 9.54, 41.59], [-3.76, 7.35, 41.59], [0.7, 2.32, 40.76], [-3.81, 5.66, 40.76], [-0.73, 5.11, 39.94], [0.75, 4.01, 39.94], [-2.22, 6.2, 39.94], [-6.07, 7.33, 39.11], [-7.55, 8.43, 39.11], [-4.58, 6.24, 39.11], [1.52, 3.44, 38.29], [-2.99, 6.77, 38.29], [0.09, 6.22, 37.47], [1.58, 5.13, 37.46], [-1.39, 7.31, 37.47], [-5.24, 8.45, 36.64], [-6.73, 9.54, 36.64], [-3.76, 7.35, 36.64], [0.7, 2.32, 35.82], [-3.81, 5.66, 35.82], [-0.73, 5.1, 34.99], [0.76, 4.0, 34.99], [-2.22, 6.2, 34.99], [-6.06, 7.33, 34.13], [-7.54, 8.43, 34.16], [-4.58, 6.23, 34.14], [1.54, 3.42, 33.33], [-3.0, 6.77, 33.34], [0.1, 6.23, 32.54], [1.56, 5.12, 32.56], [-1.39, 7.31, 32.57], [-5.22, 8.45, 31.66], [-6.7, 9.57, 31.64], [-3.75, 7.31, 31.6], [0.73, 2.28, 30.76], [-3.67, 5.55, 30.87], [-0.67, 5.05, 29.81], [0.97, 3.94, 29.84], [-2.21, 6.2, 30.05], [-4.42, 9.56, 49.05], [-5.91, 10.66, 49.01], [-2.93, 8.45, 49.01], [3.33, 5.55, 48.17], [-1.5, 9.12, 48.17], [1.74, 8.44, 47.36], [3.24, 7.34, 47.46], [0.25, 9.55, 47.46], [-3.6, 10.67, 46.49], [-5.08, 11.77, 46.48], [-2.12, 9.57, 46.48], [2.33, 4.56, 45.71], [-2.15, 7.88, 45.71], [0.92, 7.33, 44.9], [2.39, 6.24, 44.89], [-0.56, 8.42, 44.89], [-4.42, 9.56, 44.06], [-5.91, 10.66, 44.06], [-2.93, 8.46, 44.06], [3.17, 5.66, 43.23], [-1.34, 9.0, 43.23], [1.74, 8.45, 42.41], [3.23, 7.35, 42.41], [0.26, 9.54, 42.41], [-3.6, 10.67, 41.58], [-5.08, 11.77, 41.59], [-2.11, 9.58, 41.59], [2.35, 4.55, 40.76], [-2.16, 7.89, 40.76], [0.92, 7.33, 39.94], [2.4, 6.24, 39.94], [-0.57, 8.43, 39.94], [-4.42, 9.56, 39.11], [-5.9, 10.65, 39.11], [-2.94, 8.47, 39.11], [3.17, 5.66, 38.29], [-1.34, 9.0, 38.29], [1.74, 8.45, 37.47], [3.23, 7.35, 37.46], [0.26, 9.54, 37.47], [-3.6, 10.67, 36.64], [-5.08, 11.77, 36.64], [-2.11, 9.58, 36.64], [2.35, 4.55, 35.82], [-2.16, 7.89, 35.82], [0.92, 7.33, 35.0], [2.4, 6.23, 35.0], [-0.57, 8.43, 34.99], [-4.43, 9.56, 34.15], [-5.9, 10.66, 34.16], [-2.95, 8.45, 34.16], [3.19, 5.66, 33.36], [-1.37, 9.01, 33.36], [1.74, 8.44, 32.54], [3.22, 7.36, 32.58], [0.26, 9.54, 32.56], [-3.61, 10.67, 31.71], [-5.08, 11.79, 31.66], [-2.13, 9.56, 31.65], [2.27, 4.66, 30.93], [-2.04, 7.77, 30.9], [0.9, 7.32, 29.93], [2.43, 6.22, 30.1], [-0.64, 8.48, 30.07]], "relaxed_positions_A": [[-6.69, 7.44, 6.95], [-6.33, 9.62, 8.0], [-1.61, 6.46, 7.96], [-4.12, 10.8, 7.46], [-3.26, 7.44, 9.47], [-5.82, 6.83, 9.22], [-3.05, 9.9, 9.48], [1.25, 4.23, 9.59], [-4.2, 10.78, 11.51], [-2.02, 6.64, 11.58], [2.47, 3.36, 11.56], [-6.62, 7.55, 11.57], [1.37, 4.21, 13.59], [-3.06, 10.02, 13.63], [-5.53, 6.68, 13.63], [-3.19, 7.48, 13.68], [-6.69, 7.48, 15.67], [2.47, 3.34, 15.71], [-2.04, 6.68, 15.71], [-4.16, 10.89, 15.75], [-3.14, 7.55, 17.75], [-5.53, 6.68, 17.79], [-3.06, 10.02, 17.79], [1.32, 4.14, 17.83], [-4.21, 10.82, 19.82], [-2.04, 6.68, 19.87], [2.47, 3.34, 19.87], [-6.64, 7.55, 19.91], [1.37, 4.21, 21.9], [-3.06, 10.02, 21.94], [-5.53, 6.68, 21.94], [-3.19, 7.48, 21.99], [-6.58, 7.38, 24.07], [-6.29, 9.85, 23.75], [-2.14, 6.73, 24.09], [-4.03, 10.84, 24.14], [-3.37, 7.6, 26.12], [-5.9, 6.97, 26.63], [-3.17, 10.06, 26.35], [1.45, 4.04, 25.87], [-4.4, 10.83, 28.4], [-8.73, 6.57, 27.96], [2.25, 3.37, 28.06], [-6.75, 7.75, 28.92], [0.29, 7.44, 6.95], [0.65, 9.62, 8.0], [-8.59, 6.46, 7.96], [-2.08, 4.12, 7.46], [3.72, 7.44, 9.47], [1.16, 6.83, 9.22], [-1.01, 3.22, 9.48], [-0.79, 10.91, 9.59], [-2.16, 4.1, 11.51], [-4.05, 13.32, 11.58], [-4.51, 3.36, 11.56], [0.36, 7.55, 11.57], [-5.62, 4.21, 13.59], [-1.02, 3.34, 13.63], [1.45, 6.68, 13.63], [3.79, 7.48, 13.68], [0.3, 7.48, 15.67], [-4.51, 3.34, 15.71], [4.94, 6.68, 15.71], [-2.12, 4.21, 15.75], [-1.1, 0.87, 17.75], [1.45, 6.68, 17.79], [-1.02, 3.34, 17.79], [-0.72, 10.82, 17.83], [-2.17, 4.14, 19.82], [0.0, 0.0, 19.87], [0.43, 10.02, 19.87], [0.35, 7.55, 19.91], [-5.62, 4.21, 21.9], [-1.02, 3.34, 21.94], [1.45, 6.68, 21.94], [3.79, 7.48, 21.99], [0.17, 7.63, 23.85], [-4.74, 3.52, 24.26], [-3.97, 13.29, 23.93], [-2.26, 4.24, 23.96], [-0.96, 0.8, 25.95], [1.69, 6.51, 25.49], [-0.89, 3.26, 25.76], [-5.83, 4.39, 26.4], [-1.88, 4.21, 27.76], [-1.46, 6.72, 27.48], [-4.16, 3.23, 27.8], [0.82, 7.53, 27.62], [-2.77, 11.79, 49.07], [-4.27, 12.89, 49.03], [-1.28, 10.68, 49.03], [0.03, 1.09, 48.19], [-4.8, 4.67, 48.19], [-1.56, 3.99, 47.38], [-0.06, 2.89, 47.47], [-3.05, 5.1, 47.47], [-6.9, 6.22, 46.5], [-8.38, 7.32, 46.5], [-5.41, 5.12, 46.5], [3.98, 6.79, 45.72], [-0.5, 10.1, 45.73], [-2.38, 2.88, 44.92], [-0.91, 1.79, 44.91], [-3.86, 3.97, 44.91], [-2.77, 11.79, 44.07], [-4.26, 12.89, 44.07], [-1.28, 10.68, 44.07], [-0.13, 1.21, 43.25], [-4.64, 4.55, 43.25], [-1.56, 3.99, 42.42], [-0.07, 2.9, 42.42], [-3.04, 5.09, 42.42], [-6.89, 6.22, 41.6], [-8.38, 7.31, 41.6], [-5.41, 5.13, 41.6], [3.99, 6.78, 40.77], [-0.52, 10.12, 40.77], [-2.38, 2.88, 39.95], [-0.9, 1.79, 39.95], [-3.87, 3.97, 39.95], [-2.77, 11.79, 39.13], [-4.26, 12.88, 39.13], [-1.29, 10.69, 39.13], [-0.13, 1.21, 38.3], [-4.64, 4.55, 38.3], [-1.56, 3.99, 37.48], [-0.07, 2.9, 37.48], [-3.04, 5.09, 37.48], [-6.89, 6.22, 36.65], [-8.38, 7.31, 36.65], [-5.41, 5.13, 36.65], [3.99, 6.78, 35.83], [-0.52, 10.12, 35.83], [-2.38, 2.88, 35.0], [-0.89, 1.78, 35.0], [-3.87, 3.98, 35.01], [-2.77, 11.79, 34.17], [-4.25, 12.89, 34.19], [-1.29, 10.69, 34.18], [-0.1, 1.21, 33.34], [-4.64, 4.55, 33.36], [-1.53, 3.97, 32.5], [-0.04, 2.89, 32.49], [-3.03, 5.06, 32.55], [-6.89, 6.2, 31.71], [-8.38, 7.29, 31.67], [-5.39, 5.1, 31.62], [3.87, 6.88, 30.92], [-0.45, 10.02, 30.96], [-2.33, 2.88, 30.05], [-0.84, 1.75, 30.05], [-3.98, 3.98, 29.96], [-6.07, 7.33, 49.07], [-7.56, 8.44, 49.03], [-4.58, 6.23, 49.03], [1.68, 3.32, 48.19], [-3.15, 6.89, 48.19], [0.09, 6.22, 47.38], [1.58, 5.11, 47.47], [-1.41, 7.33, 47.47], [-5.25, 8.45, 46.5], [-6.73, 9.54, 46.5], [-3.77, 7.35, 46.5], [0.68, 2.33, 45.72], [-3.8, 5.65, 45.73], [-0.73, 5.11, 44.92], [0.74, 4.01, 44.91], [-2.21, 6.2, 44.91], [-6.07, 7.33, 44.07], [-7.56, 8.44, 44.07], [-4.58, 6.23, 44.07], [1.52, 3.44, 43.25], [-2.99, 6.78, 43.25], [0.09, 6.22, 42.42], [1.58, 5.13, 42.42], [-1.39, 7.31, 42.42], [-5.25, 8.45, 41.6], [-6.73, 9.54, 41.6], [-3.76, 7.35, 41.6], [0.7, 2.32, 40.77], [-3.81, 5.66, 40.77], [-0.73, 5.11, 39.95], [0.75, 4.01, 39.95], [-2.22, 6.2, 39.95], [-6.07, 7.33, 39.13], [-7.56, 8.43, 39.13], [-4.59, 6.24, 39.13], [1.52, 3.44, 38.3], [-2.99, 6.78, 38.3], [0.09, 6.22, 37.48], [1.58, 5.13, 37.48], [-1.39, 7.31, 37.48], [-5.25, 8.45, 36.65], [-6.73, 9.54, 36.65], [-3.76, 7.35, 36.65], [0.7, 2.32, 35.83], [-3.81, 5.66, 35.83], [-0.73, 5.1, 35.0], [0.75, 4.0, 35.0], [-2.22, 6.2, 35.0], [-6.07, 7.33, 34.15], [-7.55, 8.43, 34.17], [-4.59, 6.23, 34.16], [1.54, 3.42, 33.35], [-3.0, 6.77, 33.35], [0.1, 6.23, 32.53], [1.56, 5.12, 32.58], [-1.39, 7.31, 32.58], [-5.23, 8.45, 31.7], [-6.71, 9.57, 31.66], [-3.75, 7.32, 31.61], [0.71, 2.3, 30.8], [-3.68, 5.56, 30.89], [-0.66, 5.06, 29.85], [0.97, 3.93, 29.85], [-2.21, 6.2, 30.08], [-4.42, 9.56, 49.07], [-5.91, 10.66, 49.03], [-2.93, 8.46, 49.03], [3.33, 5.55, 48.19], [-1.5, 9.12, 48.19], [1.74, 8.45, 47.38], [3.23, 7.34, 47.47], [0.24, 9.55, 47.47], [-3.6, 10.67, 46.5], [-5.08, 11.77, 46.5], [-2.12, 9.57, 46.5], [2.33, 4.56, 45.72], [-2.15, 7.88, 45.73], [0.91, 7.33, 44.92], [2.39, 6.24, 44.91], [-0.56, 8.42, 44.91], [-4.42, 9.56, 44.07], [-5.91, 10.66, 44.07], [-2.93, 8.46, 44.07], [3.17, 5.66, 43.25], [-1.34, 9.0, 43.25], [1.74, 8.45, 42.42], [3.22, 7.35, 42.42], [0.25, 9.54, 42.42], [-3.6, 10.67, 41.6], [-5.08, 11.77, 41.6], [-2.11, 9.58, 41.6], [2.35, 4.55, 40.77], [-2.17, 7.89, 40.77], [0.91, 7.33, 39.95], [2.4, 6.24, 39.95], [-0.57, 8.43, 39.95], [-4.42, 9.56, 39.13], [-5.91, 10.65, 39.13], [-2.94, 8.47, 39.13], [3.17, 5.66, 38.3], [-1.34, 9.0, 38.3], [1.74, 8.45, 37.48], [3.22, 7.35, 37.48], [0.25, 9.54, 37.48], [-3.6, 10.67, 36.65], [-5.08, 11.77, 36.65], [-2.11, 9.58, 36.65], [2.35, 4.55, 35.83], [-2.17, 7.89, 35.83], [0.91, 7.33, 35.01], [2.4, 6.23, 35.01], [-0.58, 8.43, 35.01], [-4.43, 9.56, 34.16], [-5.9, 10.66, 34.18], [-2.95, 8.45, 34.18], [3.19, 5.66, 33.37], [-1.37, 9.01, 33.37], [1.73, 8.44, 32.53], [3.22, 7.36, 32.59], [0.25, 9.54, 32.58], [-3.61, 10.68, 31.75], [-5.08, 11.79, 31.68], [-2.13, 9.57, 31.68], [2.27, 4.66, 30.95], [-2.04, 7.78, 30.92], [0.9, 7.32, 29.97], [2.43, 6.21, 30.11], [-0.65, 8.5, 30.07]], "largest_force_eV_per_A": 0.056}, "run_times": ["structure search with the learned potential PET-MAD and D3 (280 atoms): 834 s on 16 vCPUs (AMD EPYC).", "r²SCAN+rVV10 potentials and edges of a bulk crystal in our DFT code, 2 runs (8 atoms): 6 to 7 s each on 16 vCPUs (AMD EPYC, Intel Xeon).", "HSE06 band edges of a bulk crystal in our DFT code, 2 runs (8 atoms): 10 to 20 s each on 16 vCPUs (AMD EPYC, Intel Xeon).", "r²SCAN+rVV10 relaxation of a slab in our DFT code, 3 runs (88 to 280 atoms): 94 to 1,353 s each on 16 vCPUs (Intel Xeon).", "r²SCAN+rVV10 single point of a slab in our DFT code, 3 runs (88 to 280 atoms): 114 to 739 s each on 16 vCPUs (Intel Xeon)."]}